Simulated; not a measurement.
{"subject": "Diffusion of Rh's own atoms along the coincidence interface of Rh(111) with Al-terminated α-Al2O3(0001)", "series": ["Solutes and the host's own atoms diffusing along the coincidence interface of Rh(111) with Al-terminated α-Al2O3(0001), in which the moving element changes", "Diffusion of the host's own atoms along interfaces of Rh (fcc), in which the liner or cap changes"], "method": "Plane-wave PAW r²SCAN, at a cutoff of 540 eV, with no spin–orbit coupling, zero-point energy, tunnelling or entropy. The periodic cell has 164 sites and one defect, 9.3 Å from its images. Its size is fixed, as are the atoms at its second interface, 15.2 Å away through the Rh and 9.7 Å on the other side. The perfect crystal's cell has 108 sites, and meshes that are about as dense. A learned potential proposed the defect's forms and the hops between them, some of several atoms at once, from 4.5 Å into the Rh, where heights are negative, to 1.0 Å beyond the interface. An optimiser of ours then relaxed on r²SCAN's forces the forms that might be lowest, and the forms and saddles of the lowest routes, aiming at 0.03 eV/Å, on 6 k-points and with a Gaussian smearing of 0.25 eV. Those runs had no spin. Hops in which atoms pass from site to site in a ring round the cell were left out. Each relaxed hop was traced from end to end, in steps that move no atom by more than about 1 Å, so a short one may have no points but its ends and its top. No frequencies were calculated. Each energy is a single point on 33 k-points, with a search for lower electronic states, extrapolated from a smearing of 0.15 eV. There the program solves a few k-points and interpolates to the rest, and the search's trials take a coarser mesh. The other methods are such single points on r²SCAN's deciding structures, on 33 k-points, scaled to their own volume of Rh: PBEsol (510 eV, lengths × 0.9943) and RPBE (510 eV, lengths × 1.0142). Lengths, charges and moments are r²SCAN's. A route is a chain of hops that carries the defect on without end, at least partly along the named direction, and its migration barrier is its highest point over that defect's lowest form. An activation energy adds the cost of forming that defect, with the host's atoms taken from or given to the perfect crystal.", "known_errors": "In random cases without a gap, a second search, twice as hard and on another potential, changed the easiest direction's value by 0.03 eV on average (2% of the mean value), and by over 0.1 eV in 4 of 32, and the other direction's by 0.02 eV on average (1% of the mean value), and by over 0.1 eV in 3 of 32. In tests, mostly of metals' grain boundaries, a new search in a cell of about twice the area changed the easiest direction's value by 0.15 eV on average (8% of the mean value), and by over 0.1 eV in 7 of 12, and the other direction's by 0.13 eV on average (6% of the mean value), and by over 0.1 eV in 3 of 11. One ordered boundary or interface at 0 K isn't a real one, which is more disordered and has many routes.", "lab_check": "This sort missed its lab check, of activation energies along wires' interfaces. Differences between liners or caps were off by 0.39 eV, or 128% of their measured size. Real liners and caps are often amorphous, and ours are crystals.", "clean_interface": {"method": "r²SCAN", "surface_cells_of_wire_and_partner": [3, 1], "angle_between_their_shortest_lattice_vectors_deg": 30.0, "wire_strain_percent": 0, "partner_principal_strains_percent": [-2.2, -2.2], "wire_thickness_A": 15.2, "partner_thickness_A": 9.7, "wire_atoms_in_a_full_layer": 12, "wire_atoms_added_at_the_interface": 0, "wires_outer_layers": [{"atoms": 12, "spacing_from_the_partners_first_layer_A": 1.94}], "pairs_across_the_interface": {"Rh-Al": {"shortest_A": 2.54, "within_3.16_A": {"pairs_per_nm2": 16.0, "mean_A": 2.54}}, "Rh-O": {"shortest_A": 2.33, "within_2.5_A": {"pairs_per_nm2": 16.0, "mean_A": 2.33}}}, "work_of_separation_J_m2": 1.43, "work_of_parting_one_layer_within_the_wire_J_m2": 4.7, "found_by": "learned potentials' searches over translations and the number of the wire's atoms, with the lowest forms relaxed in r²SCAN. The orientation and termination were chosen, and the interface was kept sharp.", "works_between_the_materials": "They're of this form in a slab with the oxide's far face bare, since a second interface raises them."}, "in_the_perfect_crystal": [{"defect": "the Rh vacancy", "searched": {"PET-MAD": {"starts": 5, "forms": 1, "paths": 1}, "r²SCAN": {"forms": 1, "paths": 1}}, "forms": [{"form": "A", "emptiest_Rh_site_before_it_was_emptied": {"neighbours_A": {"Rh": [2.69, 2.69, 2.69, 2.69, 2.69, 2.69, 2.69, 2.69, 2.69, 2.69, 2.69, 2.69]}, "next_atom_beyond_those_A": 3.8, "Voronoi_volume_A3": 13.7}, "nearest_atom_to_that_site_now_A": 2.64, "over_the_lowest_form_eV": {"r²SCAN": 0.0}}], "formation_energy_eV": {"r²SCAN": 1.81, "PBEsol": 2.05, "RPBE": 1.7}, "main_hops": [{"hop": 1, "between_forms": ["A", "A"], "atoms_that_move_A": [["Rh", 2.6]], "Rh_at_the_top": {"neighbours_A": {"Rh": [2.46, 2.46, 2.46, 2.46, 2.9, 2.9, 2.9, 2.9]}, "next_atom_beyond_those_A": 3.53, "Voronoi_volume_A3": 17.2, "Bader_charge_e": 0.08}, "top_over_its_two_ends_eV": {"r²SCAN": [1.89, 1.89]}, "top_over_the_lowest_form_eV": {"r²SCAN": 1.89}}], "lowest_route_in_any_direction": {"hops_in_a_repeat": 1, "repeat_A": 2.69, "highest_hop": 1, "migration_barrier_eV": {"r²SCAN": 1.89, "PBEsol": 2.03, "RPBE": 1.74}}}, {"defect": "the Rh interstitial", "searched": {"PET-MAD": {"starts": 40, "forms": 3, "paths": 820}, "r²SCAN": {"forms": 3, "paths": 1, "further_tops_looked_at": 4}}, "forms": [{"form": "A", "Rh_atom_farthest_off_a_site": {"neighbours_A": {"Rh": [2.32, 2.32, 2.32, 2.32, 2.32, 2.32]}, "next_atom_beyond_those_A": 3.26, "Voronoi_volume_A3": 12.1, "from_the_nearest_Rh_site_A": 1.9, "Bader_charge_e": -0.0}, "host_atoms_well_off_their_sites": 1, "over_the_lowest_form_eV": {"r²SCAN": 0.0}}, {"form": "B", "Rh_atom_farthest_off_a_site": {"neighbours_A": {"Rh": [2.17, 2.36, 2.36, 2.37, 2.37, 2.73, 2.86, 2.87, 2.88, 2.88]}, "next_atom_beyond_those_A": 3.76, "Voronoi_volume_A3": 12.3, "from_the_nearest_Rh_site_A": 1.09, "Bader_charge_e": -0.01}, "host_atoms_well_off_their_sites": 2, "over_the_lowest_form_eV": {"r²SCAN": 0.24}}], "formation_energy_eV": {"r²SCAN": 6.5, "PBEsol": 7.09, "RPBE": 5.99}, "main_hops": [{"hop": 1, "between_forms": ["B", "A"], "atoms_that_move_A": [["Rh", 0.81]], "Rh_at_the_top": {"neighbours_A": {"Rh": [2.18, 2.33, 2.34, 2.34, 2.35, 2.58]}, "next_atom_beyond_those_A": 2.95, "Voronoi_volume_A3": 12.1, "Bader_charge_e": -0.0}, "top_over_its_two_ends_eV": {"r²SCAN": [0.02, 0.26]}, "top_over_the_lowest_form_eV": {"r²SCAN": 0.26}}], "lowest_route_in_any_direction": {"hops_in_a_repeat": 2, "repeat_A": 3.8, "highest_hop": 1, "migration_barrier_eV": {"r²SCAN": 0.26, "PBEsol": 0.18, "RPBE": 0.19}}}], "at_the_interface": [{"defect": "the Rh vacancy", "searched": {"PET-MAD": {"starts": 20, "forms": 4, "paths": 10}, "r²SCAN": {"forms": 4, "paths": 2, "further_tops_looked_at": 1}}, "forms": [{"form": "A", "emptiest_Rh_site_before_it_was_emptied": {"height_A": -0.97, "neighbours_A": {"O": [2.33], "Al": [2.54], "Rh": [2.61, 2.61, 2.62, 2.62, 2.66, 2.67, 2.71, 2.84, 2.84]}, "next_atom_beyond_those_A": 3.47, "Voronoi_volume_A3": 13.5}, "nearest_atom_to_that_site_now_A": 2.37, "over_the_lowest_form_eV": {"r²SCAN": 0.0}}, {"form": "B", "emptiest_Rh_site_before_it_was_emptied": {"height_A": -3.15, "neighbours_A": {"Rh": [2.66, 2.66, 2.66, 2.67, 2.67, 2.67, 2.69, 2.69, 2.69, 2.69, 2.69, 2.69]}, "next_atom_beyond_those_A": 3.79, "Voronoi_volume_A3": 13.5}, "nearest_atom_to_that_site_now_A": 2.55, "over_the_lowest_form_eV": {"r²SCAN": 0.39}}, {"form": "C", "emptiest_Rh_site_before_it_was_emptied": {"height_A": -3.13, "neighbours_A": {"Rh": [2.69, 2.69, 2.69, 2.69, 2.69, 2.69, 2.69, 2.69, 2.69, 2.71, 2.71, 2.71]}, "next_atom_beyond_those_A": 3.71, "Voronoi_volume_A3": 13.8}, "nearest_atom_to_that_site_now_A": 2.63, "over_the_lowest_form_eV": {"r²SCAN": 0.7}}], "formation_energy_eV": {"r²SCAN": 1.06, "PBEsol": 1.11, "RPBE": 0.9}, "main_hops": [{"hop": 1, "between_forms": ["A", "C"], "atoms_that_move_A": [["Rh", 2.66]], "Rh_at_the_top": {"height_A": -1.95, "neighbours_A": {"Rh": [2.5, 2.5, 2.51, 2.51, 2.78, 2.78, 2.92, 2.93], "Al": [2.8]}, "next_atom_beyond_those_A": 3.5, "Voronoi_volume_A3": 16.6, "Bader_charge_e": -0.08, "moment_muB": 0.02}, "top_over_its_two_ends_eV": {"r²SCAN": [1.55, 0.85]}, "top_over_the_lowest_form_eV": {"r²SCAN": 1.55}}, {"hop": 2, "between_forms": ["A", "A"], "atoms_that_move_A": [["Rh", 2.49]], "Rh_at_the_top": {"height_A": -0.97, "neighbours_A": {"Rh": [2.43, 2.43, 2.46, 2.79, 2.85], "O": [2.66, 2.69], "Al": [2.67]}, "next_atom_beyond_those_A": 3.3, "Voronoi_volume_A3": 16.4, "Bader_charge_e": 0.09, "moment_muB": 0.48}, "top_over_its_two_ends_eV": {"r²SCAN": [1.61, 1.61]}, "top_over_the_lowest_form_eV": {"r²SCAN": 1.61}}], "lowest_route_along_[-101]": {"hops_in_a_repeat": 3, "repeat_A": {"[-101]": 4.03, "[1-21]": 2.33}, "highest_hop": 2, "migration_barrier_eV": {"r²SCAN": 1.61, "PBEsol": 1.67, "RPBE": 1.46}}, "lowest_route_along_[1-21]": {"hops_in_a_repeat": 3, "repeat_A": {"[-101]": 4.03, "[1-21]": 2.33}, "highest_hop": 2, "migration_barrier_eV": {"r²SCAN": 1.61, "PBEsol": 1.67, "RPBE": 1.46}}}, {"defect": "the Rh interstitial", "searched": {"PET-MAD": {"starts": 63, "forms": 8, "paths": 264}, "r²SCAN": {"forms": 6, "paths": 5, "further_tops_looked_at": 10}}, "forms": [{"form": "A", "Rh_atom_farthest_off_a_site": {"height_A": 0.28, "neighbours_A": {"O": [2.04, 2.04, 2.04]}, "next_atom_beyond_those_A": 2.37, "Voronoi_volume_A3": 10.9, "from_the_nearest_Rh_site_A": 1.96, "Bader_charge_e": 0.42, "moment_muB": 0.0}, "host_atoms_well_off_their_sites": 2, "over_the_lowest_form_eV": {"r²SCAN": 0.0}}, {"form": "B", "Rh_atom_farthest_off_a_site": {"height_A": 0.26, "neighbours_A": {"O": [1.99, 2.04, 2.07], "Rh": [2.34, 2.35, 2.39]}, "next_atom_beyond_those_A": 2.71, "Voronoi_volume_A3": 10.9, "from_the_nearest_Rh_site_A": 1.91, "Bader_charge_e": 0.51, "moment_muB": 0.0}, "host_atoms_well_off_their_sites": 2, "over_the_lowest_form_eV": {"r²SCAN": 0.22}}, {"form": "C", "Rh_atom_farthest_off_a_site": {"height_A": 0.3, "neighbours_A": {"O": [2.02, 2.02, 2.02]}, "next_atom_beyond_those_A": 2.37, "Voronoi_volume_A3": 10.8, "from_the_nearest_Rh_site_A": 1.97, "Bader_charge_e": 0.47, "moment_muB": 0.0}, "host_atoms_well_off_their_sites": 1, "over_the_lowest_form_eV": {"r²SCAN": 0.23}}, {"form": "D", "Rh_atom_farthest_off_a_site": {"height_A": 0.19, "neighbours_A": {"O": [2.04, 2.09, 2.16], "Rh": [2.31, 2.34, 2.39], "Al": [2.49]}, "next_atom_beyond_those_A": 2.73, "Voronoi_volume_A3": 11.1, "from_the_nearest_Rh_site_A": 1.87, "Bader_charge_e": 0.44, "moment_muB": 0.01}, "host_atoms_well_off_their_sites": 2, "over_the_lowest_form_eV": {"r²SCAN": 0.99}}, {"form": "E", "Rh_atom_farthest_off_a_site": {"height_A": 0.24, "neighbours_A": {"O": [2.08, 2.08, 2.08]}, "next_atom_beyond_those_A": 2.36, "Voronoi_volume_A3": 10.9, "from_the_nearest_Rh_site_A": 1.93, "Bader_charge_e": 0.4, "moment_muB": 0.0}, "host_atoms_well_off_their_sites": 1, "over_the_lowest_form_eV": {"r²SCAN": 1.07}}, {"form": "F", "Rh_atom_farthest_off_a_site": {"height_A": -4.22, "neighbours_A": {"Rh": [2.32, 2.32, 2.32, 2.32, 2.32, 2.33]}, "next_atom_beyond_those_A": 3.21, "Voronoi_volume_A3": 12.1, "from_the_nearest_Rh_site_A": 1.86, "moment_muB": 0.0}, "host_atoms_well_off_their_sites": 1, "over_the_lowest_form_eV": {"r²SCAN": 3.5}}], "main_hops": [{"hop": 1, "between_forms": ["C", "B"], "atoms_that_move_A": [["Al", 1.16]], "Al_at_the_top": {"height_A": 1.46, "neighbours_A": {"O": [1.69, 1.69, 1.71]}, "next_atom_beyond_those_A": 2.35, "Voronoi_volume_A3": 9.1, "Bader_charge_e": 2.55, "moment_muB": 0.0}, "top_over_its_two_ends_eV": {"r²SCAN": [0.45, 0.46]}, "top_over_the_lowest_form_eV": {"r²SCAN": 0.68}}, {"hop": 2, "between_forms": ["B", "B"], "atoms_that_move_A": [["Rh", 4.6]], "Rh_at_the_top": {"height_A": 0.15, "neighbours_A": {"O": [2.02, 2.06, 2.32], "Rh": [2.26, 2.27, 2.6, 2.65], "Al": [2.49]}, "next_atom_beyond_those_A": 2.94, "Voronoi_volume_A3": 11.1, "Bader_charge_e": 0.53, "moment_muB": -0.0}, "top_over_its_two_ends_eV": {"r²SCAN": [1.24, 1.24]}, "top_over_the_lowest_form_eV": {"r²SCAN": 1.45}}], "lowest_route_along_[-101]": {"hops_in_a_repeat": 3, "repeat_A": {"[-101]": 4.03, "[1-21]": 2.33}, "highest_hop": 2, "migration_barrier_eV": {"r²SCAN": 1.45, "PBEsol": 1.7, "RPBE": 1.32}}, "lowest_route_along_[1-21]": {"hops_in_a_repeat": 3, "repeat_A": {"[-101]": 4.03, "[1-21]": 2.33}, "highest_hop": 2, "migration_barrier_eV": {"r²SCAN": 1.45, "PBEsol": 1.7, "RPBE": 1.32}}}], "result": {"in the perfect crystal": {"carried_in_r²SCAN_by": "the Rh vacancy", "activation_energy_eV": {"r²SCAN": 3.7, "PBEsol": 4.07, "RPBE": 3.44}}, "along [-101]": {"carried_in_r²SCAN_by": "the Rh vacancy", "activation_energy_eV": {"r²SCAN": 2.67, "PBEsol": 2.78, "RPBE": 2.36}}, "along [1-21]": {"carried_in_r²SCAN_by": "the Rh vacancy", "activation_energy_eV": {"r²SCAN": 2.67, "PBEsol": 2.78, "RPBE": 2.36}}, "easiest_direction_less_the_perfect_crystal_eV": {"r²SCAN": -1.04, "PBEsol": -1.29, "RPBE": -1.08}, "agreement": "The methods agree on the sign. In r²SCAN, PBEsol and RPBE the activation energy is lower along the interface. They span 0.25 eV, or 19% of the largest.", "log10_rates": {"about": "The common logarithm of (kT/h) exp(−E/kT), per second, with that activation energy as E. The prefactor is assumed, and entropies and correlation are left out, so it may be off by a few powers of ten.", "at_100_C": {"easiest direction": {"r²SCAN": -23.2, "PBEsol": -24.7, "RPBE": -19.0, "spread": 5.7}, "perfect crystal": {"r²SCAN": -37.1, "PBEsol": -42.1, "RPBE": -33.6, "spread": 8.5}}, "at_400_C": {"easiest direction": {"r²SCAN": -6.8, "PBEsol": -7.7, "RPBE": -4.5, "spread": 3.2}, "perfect crystal": {"r²SCAN": -14.6, "PBEsol": -17.3, "RPBE": -12.6, "spread": 4.7}}}}, "structures": {"of": "the Rh vacancy, at the interface, relaxed in r²SCAN", "cell_A": [[8.0621, 4.6546, 0.0], [-8.0621, 4.6546, 0.0], [0.0, 0.0, 24.9]], "interface_at_z_A": 12.45, "symbols": "O O O Al O O O Al O O O Al O O O Al Rh Rh Rh Rh Rh Rh Rh Rh Rh Rh Rh Rh Al O O O Al Al O O O Al Al O O O Al Al Al O O O Al Al O O O Al Al O O O Al Al Al O O O Al Al O O O Al Al O O O Al Al Al O O O Al Al O O O Al Al O O O Al Al Rh Rh Rh Rh Rh Rh Rh Rh Rh Rh Rh Rh Rh Rh Rh Rh Rh Rh Rh Rh Rh Rh Rh Rh Rh Rh Rh Rh Rh Rh Rh Rh Rh Rh Rh Rh Rh Rh Rh Rh Rh Rh Rh Rh Rh Rh Rh Rh Rh Rh Rh Rh Rh Rh Rh Rh Rh Rh Rh Rh Rh Rh Rh Rh Rh Rh Rh Rh Rh Rh Rh", "lowest_form_A": [[1.31, 0.84, 20.36], [2.65, 3.04, 20.36], [0.08, 3.1, 20.36], [-1.34, 2.33, 20.96], [-2.72, 3.17, 20.36], [-1.38, 5.37, 20.36], [-3.95, 5.43, 20.36], [-5.37, 4.66, 20.96], [5.34, 3.17, 20.36], [6.68, 5.37, 20.36], [4.11, 5.43, 20.36], [2.69, 4.66, 20.96], [1.31, 5.5, 20.36], [2.65, 7.69, 20.36], [0.08, 7.76, 20.36], [-1.34, 6.98, 20.96], [1.34, 3.87, 23.28], [0.01, 1.55, 23.28], [2.69, 1.56, 23.28], [-2.7, 6.2, 23.28], [-4.02, 3.88, 23.28], [-1.34, 3.89, 23.28], [5.37, 6.2, 23.28], [4.04, 3.88, 23.28], [6.72, 3.89, 23.28], [1.34, 8.53, 23.28], [0.01, 6.2, 23.28], [2.69, 6.22, 23.28], [-0.02, 0.01, 13.44], [1.44, 3.79, 13.8], [0.04, 1.68, 13.8], [2.58, 1.51, 13.8], [-1.35, 2.32, 14.8], [1.35, 2.32, 15.04], [-1.32, 0.87, 15.99], [-0.08, 3.06, 15.97], [-2.59, 3.06, 16.0], [0.01, -0.0, 16.91], [-1.34, 2.33, 17.4], [0.03, 1.44, 18.19], [2.77, 1.62, 18.18], [1.25, 3.92, 18.18], [1.35, 2.33, 19.24], [0.0, 0.0, 19.49], [-3.94, 2.26, 13.3], [-2.6, 6.11, 13.8], [-3.99, 3.94, 13.78], [-1.47, 3.83, 13.8], [-5.36, 4.63, 14.77], [-2.69, 4.64, 15.04], [-5.36, 3.2, 15.97], [-4.11, 5.38, 15.96], [-6.63, 5.37, 15.96], [-4.03, 2.33, 16.91], [-5.37, 4.65, 17.38], [-4.01, 3.77, 18.18], [-1.25, 3.95, 18.19], [-2.79, 6.24, 18.18], [-2.68, 4.65, 19.24], [-4.03, 2.33, 19.49], [4.04, 2.33, 13.42], [5.47, 6.09, 13.88], [4.07, 4.0, 13.79], [6.59, 3.84, 13.79], [2.7, 4.67, 14.78], [5.38, 4.67, 15.05], [2.7, 3.2, 15.96], [3.94, 5.38, 15.99], [1.43, 5.38, 15.96], [4.03, 2.32, 16.9], [2.7, 4.66, 17.39], [4.05, 3.77, 18.18], [6.81, 3.94, 18.18], [5.28, 6.24, 18.19], [5.38, 4.65, 19.24], [4.03, 2.33, 19.49], [-0.01, 4.64, 13.42], [1.42, 8.45, 13.8], [0.04, 6.31, 13.8], [2.61, 6.19, 13.78], [-1.34, 6.98, 14.78], [1.36, 6.98, 15.03], [-1.34, 5.52, 15.96], [-0.08, 7.71, 15.96], [-2.6, 7.7, 15.97], [0.01, 4.65, 16.91], [-1.34, 6.98, 17.39], [0.02, 6.1, 18.18], [2.77, 6.28, 18.18], [1.25, 8.57, 18.18], [1.35, 6.98, 19.24], [0.0, 4.66, 19.49], [-1.35, 0.79, 0.55], [-2.68, 3.1, 0.54], [-0.02, 3.1, 0.55], [-0.01, 0.0, 2.72], [-1.36, 2.33, 2.74], [1.33, 2.33, 2.72], [-2.7, 1.56, 4.94], [-0.02, 1.56, 4.93], [2.67, 1.56, 4.93], [-1.36, 0.79, 7.14], [-2.71, 3.11, 7.14], [-0.02, 3.11, 7.14], [-0.03, 0.02, 9.35], [-1.39, 2.32, 9.34], [1.32, 2.34, 9.31], [-0.06, 1.64, 11.48], [2.58, 1.53, 11.51], [-5.38, 3.12, 0.55], [-6.72, 5.43, 0.55], [-4.05, 5.43, 0.55], [-4.04, 2.33, 2.72], [-5.38, 4.66, 2.74], [-2.7, 4.66, 2.72], [-6.73, 3.88, 4.94], [-4.04, 3.89, 4.93], [-1.36, 3.89, 4.93], [-5.4, 3.11, 7.14], [-6.74, 5.44, 7.14], [-4.05, 5.44, 7.15], [-4.04, 2.33, 9.35], [-5.4, 4.66, 9.32], [-2.7, 4.65, 9.32], [-6.67, 3.85, 11.5], [-4.05, 3.96, 11.48], [-1.47, 3.8, 11.49], [2.68, 3.12, 0.55], [1.35, 5.43, 0.55], [4.01, 5.43, 0.54], [4.02, 2.33, 2.72], [2.68, 4.66, 2.74], [5.36, 4.66, 2.72], [1.32, 3.88, 4.95], [4.01, 3.89, 4.93], [6.7, 3.89, 4.93], [2.67, 3.11, 7.15], [1.33, 5.44, 7.15], [4.01, 5.44, 7.14], [4.02, 2.34, 9.34], [2.68, 4.67, 9.33], [5.36, 4.7, 9.33], [1.4, 3.84, 11.5], [4.04, 4.03, 11.49], [6.6, 3.9, 11.48], [-1.35, 5.45, 0.55], [-2.68, 7.75, 0.55], [-0.02, 7.76, 0.55], [-0.01, 4.66, 2.72], [-1.35, 6.99, 2.74], [1.33, 6.99, 2.72], [-2.7, 6.22, 4.95], [-0.02, 6.21, 4.93], [2.67, 6.21, 4.93], [-1.36, 5.44, 7.14], [-2.71, 7.77, 7.14], [-0.03, 7.77, 7.14], [-0.02, 4.66, 9.34], [-1.37, 7.0, 9.33], [1.32, 7.0, 9.31], [-2.64, 6.17, 11.5], [-0.04, 6.31, 11.51], [2.6, 6.18, 11.48]], "top_of_the_easiest_route_A": [[1.31, 0.84, 20.36], [2.65, 3.04, 20.36], [0.08, 3.1, 20.36], [-1.34, 2.33, 20.96], [-2.72, 3.17, 20.36], [-1.38, 5.37, 20.36], [-3.95, 5.43, 20.36], [-5.37, 4.66, 20.96], [5.34, 3.17, 20.36], [6.68, 5.37, 20.36], [4.11, 5.43, 20.36], [2.69, 4.66, 20.96], [1.31, 5.5, 20.36], [2.65, 7.69, 20.36], [0.08, 7.76, 20.36], [-1.34, 6.98, 20.96], [1.34, 3.87, 23.28], [0.01, 1.55, 23.28], [2.69, 1.56, 23.28], [-2.7, 6.2, 23.28], [-4.02, 3.88, 23.28], [-1.34, 3.89, 23.28], [5.37, 6.2, 23.28], [4.04, 3.88, 23.28], [6.72, 3.89, 23.28], [1.34, 8.53, 23.28], [0.01, 6.2, 23.28], [2.69, 6.22, 23.28], [-0.02, 0.02, 13.45], [1.44, 3.8, 13.79], [0.03, 1.69, 13.8], [2.6, 1.55, 13.78], [-1.35, 2.33, 14.8], [1.35, 2.34, 15.04], [-1.33, 0.88, 15.99], [-0.08, 3.07, 15.96], [-2.6, 3.07, 15.98], [0.0, 0.01, 16.91], [-1.34, 2.33, 17.39], [0.02, 1.45, 18.18], [2.77, 1.62, 18.18], [1.24, 3.92, 18.18], [1.34, 2.33, 19.24], [0.0, 0.0, 19.49], [-3.98, 2.31, 13.37], [-2.64, 6.15, 13.78], [-4.0, 3.98, 13.78], [-1.48, 3.85, 13.79], [-5.37, 4.67, 14.76], [-2.7, 4.67, 15.03], [-5.37, 3.22, 15.97], [-4.12, 5.39, 15.96], [-6.64, 5.39, 15.95], [-4.03, 2.34, 16.91], [-5.37, 4.66, 17.38], [-4.01, 3.78, 18.18], [-1.26, 3.96, 18.18], [-2.79, 6.24, 18.18], [-2.69, 4.66, 19.24], [-4.03, 2.33, 19.49], [4.03, 2.43, 13.3], [5.46, 6.11, 13.88], [4.07, 4.05, 13.82], [6.59, 3.85, 13.8], [2.7, 4.68, 14.79], [5.36, 4.67, 15.06], [2.69, 3.21, 15.97], [3.93, 5.4, 16.01], [1.42, 5.39, 15.96], [4.03, 2.33, 16.9], [2.69, 4.66, 17.39], [4.05, 3.77, 18.19], [6.8, 3.96, 18.19], [5.27, 6.25, 18.19], [5.38, 4.66, 19.24], [4.03, 2.33, 19.49], [-0.0, 4.65, 13.43], [1.42, 8.47, 13.8], [0.02, 6.32, 13.81], [2.58, 6.21, 13.81], [-1.36, 6.99, 14.78], [1.34, 7.0, 15.05], [-1.35, 5.53, 15.96], [-0.09, 7.72, 15.96], [-2.6, 7.71, 15.98], [-0.0, 4.66, 16.9], [-1.35, 6.99, 17.39], [0.02, 6.11, 18.18], [2.77, 6.28, 18.19], [1.24, 8.58, 18.18], [1.34, 6.98, 19.24], [0.0, 4.66, 19.49], [-1.34, 0.78, 0.55], [-2.68, 3.09, 0.55], [-0.01, 3.09, 0.55], [0.0, -0.01, 2.72], [-1.34, 2.31, 2.74], [1.35, 2.32, 2.72], [-2.69, 1.53, 4.93], [0.0, 1.53, 4.93], [2.69, 1.54, 4.93], [-1.33, 0.76, 7.11], [-2.69, 3.07, 7.14], [0.01, 3.08, 7.14], [0.01, -0.01, 9.33], [-1.35, 2.28, 9.33], [1.36, 2.31, 9.33], [-0.07, 1.62, 11.48], [2.58, 1.49, 11.5], [-5.37, 3.11, 0.55], [-6.71, 5.41, 0.55], [-4.04, 5.42, 0.55], [-4.03, 2.31, 2.72], [-5.37, 4.64, 2.74], [-2.68, 4.64, 2.72], [-6.71, 3.86, 4.94], [-4.03, 3.86, 4.94], [-1.34, 3.86, 4.93], [-5.37, 3.07, 7.15], [-6.71, 5.41, 7.14], [-4.03, 5.4, 7.14], [-4.01, 2.27, 9.4], [-5.37, 4.62, 9.32], [-2.69, 4.61, 9.32], [-6.72, 3.82, 11.5], [-4.05, 3.94, 11.49], [-1.45, 3.78, 11.5], [2.69, 3.11, 0.55], [1.36, 5.41, 0.55], [4.02, 5.42, 0.54], [4.03, 2.31, 2.72], [2.69, 4.64, 2.74], [5.38, 4.64, 2.71], [1.34, 3.86, 4.95], [4.03, 3.86, 4.93], [6.72, 3.86, 4.92], [2.7, 3.08, 7.15], [1.36, 5.4, 7.16], [4.03, 5.4, 7.12], [4.04, 2.31, 9.34], [2.77, 4.63, 9.41], [5.43, 4.61, 9.21], [1.44, 3.8, 11.51], [4.66, 5.17, 11.48], [6.66, 3.8, 11.47], [-1.34, 5.43, 0.55], [-2.68, 7.74, 0.55], [-0.01, 7.74, 0.55], [0.0, 4.64, 2.72], [-1.34, 6.96, 2.74], [1.34, 6.97, 2.72], [-2.68, 6.18, 4.93], [0.01, 6.18, 4.94], [2.69, 6.18, 4.93], [-1.34, 5.4, 7.14], [-2.68, 7.72, 7.11], [0.0, 7.73, 7.13], [0.02, 4.62, 9.35], [-1.36, 6.94, 9.31], [1.33, 6.96, 9.31], [-2.66, 6.14, 11.48], [-0.06, 6.24, 11.49], [2.47, 6.22, 11.56]]}, "run_times": ["search for forms and paths on the learned potential PET-MAD, 2 runs (163 to 165 atoms): 175 to 2,669 s each on 16 vCPUs (AMD EPYC, Intel Xeon).", "r²SCAN relaxations of forms, paths and saddles in the DFT code, 20 runs (163 to 165 atoms): 180 to 4,693 s each on 16 vCPUs (AMD EPYC, AMD EPYC 9755, AMD EPYC 9R45, Intel Xeon, Intel Xeon 6975P-C).", "search for forms and paths on the learned potential PET-MAD, 16 runs (107 to 165 atoms): 2 to 2,386 s each on 8 vCPUs (AMD EPYC, Intel Xeon).", "r²SCAN single point, with a search for lower electronic states, in the DFT code, in which at least one calculation stopped for want of memory, 5 runs (163 atoms): 2,022 to 3,466 s each on 16 vCPUs (AMD EPYC, Intel Xeon).", "r²SCAN single point, with a search for lower electronic states, in the DFT code, 5 runs (163 atoms): 1,606 to 2,965 s each on 32 vCPUs (AMD EPYC, AMD EPYC 9755, Intel Xeon).", "PBEsol stresses of the perfect crystal, for its lattice, in the DFT code (1 atoms): 6 s on 16 vCPUs (AMD EPYC).", "PBEsol single point, with a search for lower electronic states, in the DFT code, 6 runs (108 to 165 atoms): 22 to 46 s each on one H100.", "RPBE stresses of the perfect crystal, for its lattice, in the DFT code (1 atoms): 5 s on 16 vCPUs (AMD EPYC).", "RPBE single point, with a search for lower electronic states, in the DFT code, 7 runs (107 to 165 atoms): 24 to 43 s each on one H100.", "r²SCAN single point, with a search for lower electronic states, in the DFT code, 10 runs (107 to 165 atoms): 40 to 146 s each on one H100.", "r²SCAN single point, with a search for lower electronic states, in the DFT code, 5 runs (107 to 164 atoms): 37 to 96 s each on one H200.", "PBEsol single point, with a search for lower electronic states, in the DFT code, 4 runs (107 to 164 atoms): 22 to 34 s each on one H200.", "RPBE single point, with a search for lower electronic states, in the DFT code, 3 runs (107 to 164 atoms): 24 to 40 s each on one H200.", "r²SCAN relaxations of forms, paths and saddles in the DFT code, 6 runs (107 to 109 atoms): 398 to 1,089 s each on 8 vCPUs (AMD EPYC)."]}